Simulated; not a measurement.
{"formula": "Rb2Cu2MnS4", "space_group": "P4_2/mcm", "property": "magnetic ground state among collinear orders", "method": {"name": "r²SCAN", "program": "dft", "known_error": "On metals of V to Ni other than oxides and halides in our tests, it told rightly whether a magnet has a net moment or is an antiferromagnet in 82 of 96, made strong magnets' net moments 14% too large on average, and gave moments to 13 of 22 that have no magnetic order. Its competing phases and elements may have used any of our builds. Put on one zero, their energies agreed within 0.13 meV per atom in nine of ten, but about one magnetic run in fifty ended in another state."}, "notes": ["The moments are spins alone, and a site's is that within a sphere whose radius is about 0.4 of its atom's shortest bond.", "The polarisation is averaged over about 0.1 eV.", "r²SCAN can give a metal moments that are too large, or that the real one lacks, and can choose the wrong order."], "caution": "Some of these results are doubtful; see the notes after them.", "values": {"magnetic_order": "ferromagnetic", "kind_of_order_is_decided_in_this_method": true, "net_moment_μB_per_formula_unit": 3.0, "magnetisation_T": 0.17, "site_moments_μB": {"Cu": -0.13, "Mn": 3.17, "S": -0.06}, "spin_polarisation_at_fermi_level_percent": 100, "whole_band_gap_of_the_insulating_spin_eV": 1.96, "list_of_orders": [{"order": "parallel spins", "energy_meV_per_magnetic_atom": 0}, {"order": "spins opposed in all of the Mn–Mn pairs at 5.57 Å and none at 6.54 Å", "energy_meV_per_magnetic_atom": 25}, {"order": "spins opposed in none of the Mn–Mn pairs at 5.57 Å and half at 6.54 Å", "energy_meV_per_magnetic_atom": 27}, {"order": "spins opposed in 1/4 of the Mn–Mn pairs at 5.57 Å and none at 6.54 Å", "energy_meV_per_magnetic_atom": 33}]}, "structure": {"cell": {"a": 5.569, "c": 13.078}, "sites": [["Rb", "4i", 0.2572, 0.2572, 0], ["Cu", "4e", 0, 0.5, 0.25], ["Mn", "2b", 0, 0, 0.25], ["S", "8o", 0.2385, 0.2385, 0.3445]], "relaxed_in": "r²SCAN", "starting_structure": "a guess, made by putting other elements into another crystal's structure, and relaxing or resizing it with learned potentials"}, "ground_state": {"method": "r²SCAN", "program": "dft", "energy_above_hull_meV_per_atom": 15}, "notes_on_the_results": {"notes": ["By their coarse meshes of k-points, the list's energies can be several meV off.", "This is the lowest state found from 12 collinear starts. The list's distances and energies, per Mn, are from rougher runs with fewer k-points, on the structure relaxed from parallel spins. With the full k-points, and relaxed only where that promised a gain, the best other state lies 28 meV per Mn higher. The list leaves out further states, from +41 up.", "The Mn ions lie on a symmetry axis and, by a rough count from the net moment, may have their d level partly filled. Uniform strains that split it led to no clearly lower state, but no run started from a Jahn–Teller distortion that alternates from ion to ion. So r²SCAN could have missed a gap that needs such a distortion, or an order of the orbitals or charges.", "It is a half-metal, with its gap in the minority spin."]}}